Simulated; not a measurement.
{"formula": "Y5RuGe2", "space_group": "Pnma", "property": "orbital make-up of the electronic states", "method": {"name": "r²SCAN, with Löwdin's projections of the states", "program": "our DFT code", "known_error": "In our tests on 61 crystals, our DFT code and VASP agreed within 0.05 eV on a centre and 1 point on a share nine times in ten, but another choice of orbitals often changes a share by 10 to 60% of itself, and typically moves a centre by 0.1 eV, or by 0.3 for an early metal's d and 0.7 for a metal's p."}, "notes": ["Our DFT code projects the states on free atoms' orbitals, made orthogonal by Löwdin's method, and our own script averages over energy, so counts and shares are approximate.", "A shell's centre is the mean energy of the middle 80% of its filled states, over all its element's atoms, and its marks are the means around their 10% and 90% points. Its count includes its share of the bonds, so a formally empty shell has one too.", "Energies are from the Fermi level, and states are counted down to −12 eV, or −17 for Y 4d, Ge 4s and Ge 4p. A shell may have gaps between its marks, so its centre is a mean and needn't be a level. Weight in a distant band can pull a mark far out, and the centre too.", "Densities of states are of both spins, and are converged to about 5%, except beside narrow peaks and in dips. Those at the Fermi level are averaged over about 0.1 eV, so beside a steep edge they take in its tail.", "The rest of the states lies in shells that aren't named, such as most elements' outer s, or in no orbital, as between the atoms. Most metals' empty p shells aren't projected on, so their neighbours' counts and shares take in part of that weight.", "The d shell of Y is wide enough to take in part of the neighbours' states, so its weight in the filled states and at the Fermi level can be too high."], "structure": {"cell": {"a": 11.886, "b": 8.71, "c": 7.638}, "sites": [["Y", "4c", 0.0017, 0.25, 0.0293], ["Y", "4c", 0.2025, 0.25, 0.6448], ["Y", "4c", 0.2843, 0.25, 0.1638], ["Y", "8d", 0.0742, 0.5262, 0.3193], ["Ru", "4c", 0.0098, 0.25, 0.4371], ["Ge", "8d", 0.1695, 0.003, 0.9366]], "relaxed_in": "r²SCAN", "starting_structure": "a guess, made by putting other elements into another crystal's structure, and relaxing or resizing it with learned potentials"}, "values": {"filled_shells": {"Y 4d": {"electrons_per_atom": 2.0, "centre_eV": -1.91, "lower_mark_eV": -4.8, "upper_mark_eV": -0.4}, "Ru 4d": {"electrons_per_atom": 7.6, "centre_eV": -2.17, "lower_mark_eV": -2.8, "upper_mark_eV": -1.5}, "Ge 4s": {"electrons_per_atom": 1.4, "centre_eV": -8.3, "lower_mark_eV": -8.8, "upper_mark_eV": -7.1}, "Ge 4p": {"electrons_per_atom": 3.3, "centre_eV": -2.04, "lower_mark_eV": -3.5, "upper_mark_eV": -0.9}}, "states_at_the_fermi_level_per_eV_per_atom": 0.55, "mean_states_per_eV_per_atom_in_ranges_from_the_fermi_level": {"−1.5 to 0 eV": 0.57, "−0.3 to 0 eV": 0.48, "0 to 0.3 eV": 0.77, "0 to 1.5 eV": 0.8}, "shares_at_the_fermi_level_percent": {"Y 4d": 72, "Ge 4p": 8, "Ru 4d": 5, "the rest": 15}, "states_at_the_fermi_level_per_eV_per_atom_of_its_element": {"Y 4d": 0.63, "Ru 4d": 0.2, "Ge 4s": 0.011, "Ge 4p": 0.16}}, "ground_state": {"method": "r²SCAN", "program": "our DFT code", "energy_above_hull_meV_per_atom": 0, "magnetic_order": "none"}, "notes_on_the_results": {"notes": ["Within 1.5 eV of the Fermi level the density of states, per eV and atom and averaged over about 0.1 eV, is highest (1.05) at +1.30 eV. Within 1.5 eV of the Fermi level it is lowest (0.34) at −0.80 eV."]}, "run_times": {"this_property": ["Our DFT code, r²SCAN single point with density of states (32 atoms, 60 k-points, 432-point k-mesh for the density of states): 6.0 min on 16 vCPUs (Intel Xeon)."]}}